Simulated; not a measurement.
{"series": "Selective deposition: RuO₄ [ruthenium tetroxide] on a layer of each inhibitor on amorphous SiO₂ with 4.1 OH per nm²", "what_changes": "the inhibitor", "about": "These values are gathered from the members' own records, and the series may have further members that aren't given here. A pair of members is compared in the methods that have both. The methods disagree on it if two put it in opposite orders, each by more than any stated margin, and it's otherwise too close to tell if one is within that margin. Signs are counted likewise. A percentage is null where the mean size is within the margin. Agreement between methods doesn't show that they're right.", "quantities": [{"quantity": "the whole precursor's adsorption energy on the full layer, in eV", "methods_and_checks": ["Plane-wave PAW DFT on slabs in the DFT code. Learned potentials proposed the structures, r²SCAN+rVV10 converged them, and any other method is a single point on those. Energies have no zero-point terms. Each member has the fastest of its searched reactions, by transition-state theory at 250 °C and 10 Pa, so the sort can change along the series. A product can fall back until its by-product leaves, or until a further step uses it up, which is assumed to take a second. An H atom that splits off an arriving molecule on a metal is assumed not to return. The layer is one packing in a small periodic cell, on an ideal slab, and a missing molecule repeats in every cell. A real layer has a range of gaps, and boundaries and dirt, and can spread aside to make room. A co-reactant can also change it, as by hydrolysing a silane's remaining ligands. So these numbers don't say whether a real film grows. No barrier in a layer has been checked against a measurement. Forty cases on layers were searched again, from another seed and with twice the effort. In r²SCAN+rVV10, 76 bound states moved by 0.06 eV on average (5% of the binding), and three were lower by 0.2 to 0.9 eV. 126 reactions' tops moved by 0.15 eV (13% of their mean distance from the gas's level): 12 were lower by 0.2 to 1.3 eV, and 14 higher by 0.2 to 1.0. So the fastest rate at 250 °C moved over a hundredfold on 17 of 75 faces. Both searches share their potentials and their rules for sites, and can miss the same path. These are calculated steps on ideal slabs, and no forecast of whether or where a film grows, even where the methods agree. A rule that we built on such steps called 22 of 50 published cases of selective deposition rightly (44%), where always saying “no selectivity” gets 25."], "members": [{"member": "AcOH [acetic acid]", "r²SCAN+rVV10": -0.6, "rev-vdW-DF2": -0.44, "optB88-vdW": -0.63, "HSE06-D3(BJ)": -0.58}, {"member": "BuPO₃H₂ [butylphosphonic acid]", "r²SCAN+rVV10": -0.72, "rev-vdW-DF2": -0.54, "optB88-vdW": -0.74, "HSE06-D3(BJ)": -0.7}, {"member": "CF₃COOH [trifluoroacetic acid]", "r²SCAN+rVV10": -0.47, "rev-vdW-DF2": -0.32, "optB88-vdW": -0.49, "HSE06-D3(BJ)": -0.39}, {"member": "HCOOH [formic acid]", "r²SCAN+rVV10": -0.73, "rev-vdW-DF2": -0.49, "optB88-vdW": -0.75, "HSE06-D3(BJ)": -0.69, "ωB97M-V": -0.68}, {"member": "Hthd [2,2,6,6-tetramethyl-3,5-heptanedione (enol)]", "r²SCAN+rVV10": -0.5, "rev-vdW-DF2": -0.34, "optB88-vdW": -0.54, "HSE06-D3(BJ)": -0.48}, {"member": "IMe [1,3-dimethylimidazol-2-ylidene]", "r²SCAN+rVV10": -0.69, "rev-vdW-DF2": -0.52, "optB88-vdW": -0.66, "HSE06-D3(BJ)": -0.62}, {"member": "MeSO₃H [methanesulfonic acid]", "r²SCAN+rVV10": -0.56, "rev-vdW-DF2": -0.4, "optB88-vdW": -0.59, "HSE06-D3(BJ)": -0.57}, {"member": "OctPO₃H₂ [octylphosphonic acid]", "r²SCAN+rVV10": -0.6, "optB88-vdW": -0.66, "HSE06-D3(BJ)": -0.62}, {"member": "Si(nBu)(OH)₃ [butyltrihydroxysilane]", "r²SCAN+rVV10": -0.47, "rev-vdW-DF2": -0.32, "HSE06-D3(BJ)": -0.48}, {"member": "Si(nPr)(OMe)₃ [trimethoxy(propyl)silane]", "r²SCAN+rVV10": -0.38, "rev-vdW-DF2": -0.3, "optB88-vdW": -0.44, "HSE06-D3(BJ)": -0.38}, {"member": "SiMe₂(nBu)(NMe₂) [butyl(dimethylamino)dimethylsilane]", "r²SCAN+rVV10": -0.6, "rev-vdW-DF2": -0.49, "optB88-vdW": -0.68, "HSE06-D3(BJ)": -0.64}, {"member": "SiMe₂(nOct)(NMe₂) [(dimethylamino)dimethyl(octyl)silane]", "r²SCAN+rVV10": -0.66, "rev-vdW-DF2": -0.48, "optB88-vdW": -0.68, "HSE06-D3(BJ)": -0.63}, {"member": "SiMe₃(NMe₂) [(dimethylamino)trimethylsilane]", "r²SCAN+rVV10": -0.45, "rev-vdW-DF2": -0.19, "optB88-vdW": -0.43, "HSE06-D3(BJ)": -0.4}, {"member": "benzotriazole", "r²SCAN+rVV10": -0.64, "optB88-vdW": -0.73, "HSE06-D3(BJ)": -0.69}, {"member": "nPrCOOH [butanoic acid]", "r²SCAN+rVV10": -0.57, "rev-vdW-DF2": -0.41, "optB88-vdW": -0.6, "HSE06-D3(BJ)": -0.54}, {"member": "tBuCOOH [pivalic acid]", "r²SCAN+rVV10": -0.57, "rev-vdW-DF2": -0.45, "optB88-vdW": -0.68, "HSE06-D3(BJ)": -0.59}, {"member": "triazole [1,2,4-triazole]", "r²SCAN+rVV10": -0.54, "rev-vdW-DF2": -0.37, "optB88-vdW": -0.53}]}, {"quantity": "the energy of the fastest reaction's top on the full layer, from the reactants, in eV", "methods_and_checks": ["Plane-wave PAW DFT on slabs in the DFT code. Learned potentials proposed the structures, r²SCAN+rVV10 converged them, and any other method is a single point on those. Energies have no zero-point terms. Each member has the fastest of its searched reactions, by transition-state theory at 250 °C and 10 Pa, so the sort can change along the series. A product can fall back until its by-product leaves, or until a further step uses it up, which is assumed to take a second. An H atom that splits off an arriving molecule on a metal is assumed not to return. The layer is one packing in a small periodic cell, on an ideal slab, and a missing molecule repeats in every cell. A real layer has a range of gaps, and boundaries and dirt, and can spread aside to make room. A co-reactant can also change it, as by hydrolysing a silane's remaining ligands. So these numbers don't say whether a real film grows. No barrier in a layer has been checked against a measurement. Forty cases on layers were searched again, from another seed and with twice the effort. In r²SCAN+rVV10, 76 bound states moved by 0.06 eV on average (5% of the binding), and three were lower by 0.2 to 0.9 eV. 126 reactions' tops moved by 0.15 eV (13% of their mean distance from the gas's level): 12 were lower by 0.2 to 1.3 eV, and 14 higher by 0.2 to 1.0. So the fastest rate at 250 °C moved over a hundredfold on 17 of 75 faces. Both searches share their potentials and their rules for sites, and can miss the same path. These are calculated steps on ideal slabs, and no forecast of whether or where a film grows, even where the methods agree. A rule that we built on such steps called 22 of 50 published cases of selective deposition rightly (44%), where always saying “no selectivity” gets 25."], "members": [{"member": "AcOH [acetic acid]", "note": "[C₂H₂O₂]H* + RuO₄ → [C₂H₂O₂]ORuO₂(OH)*, where the inhibitor's group is in square brackets.", "r²SCAN+rVV10": 0.78, "rev-vdW-DF2": 0.93, "optB88-vdW": 0.81, "HSE06-D3(BJ)": 0.92}, {"member": "BuPO₃H₂ [butylphosphonic acid]", "note": "[C₄H₉O₃P]H* + RuO₄ → [C₄H₉O₃P]ORuO₂(OH)*, where the inhibitor's group is in square brackets.", "r²SCAN+rVV10": 0.6, "rev-vdW-DF2": 0.65, "optB88-vdW": 0.54, "HSE06-D3(BJ)": 0.59}, {"member": "CF₃COOH [trifluoroacetic acid]", "note": "O–H* + RuO₄ → O–RuO₃(OH)*.", "r²SCAN+rVV10": 1.36, "rev-vdW-DF2": 1.57, "optB88-vdW": 1.34, "HSE06-D3(BJ)": 1.71}, {"member": "HCOOH [formic acid]", "note": "[CO₂]H* + RuO₄ → [CO₂]ORuO₂(OH)*, where the inhibitor's group is in square brackets.", "r²SCAN+rVV10": 0.09, "rev-vdW-DF2": 0.26, "optB88-vdW": 0.13, "HSE06-D3(BJ)": 0.23, "ωB97M-V": 0.48}, {"member": "Hthd [2,2,6,6-tetramethyl-3,5-heptanedione (enol)]", "note": "[C₁₁H₁₉O₂]* + RuO₄ → [C₁₁H₁₉O₂]O₂RuO₂*, where the inhibitor's group is in square brackets.", "r²SCAN+rVV10": 0.12, "rev-vdW-DF2": 0.22, "optB88-vdW": 0.03, "HSE06-D3(BJ)": 0.13}, {"member": "IMe [1,3-dimethylimidazol-2-ylidene]", "note": "[C₅H₈N₂]H* + RuO₄ → [C₅H₈N₂]ORuO₂(OH)*, where the inhibitor's group is in square brackets.", "r²SCAN+rVV10": 0.43, "rev-vdW-DF2": 0.56, "optB88-vdW": 0.41, "HSE06-D3(BJ)": 0.42}, {"member": "MeSO₃H [methanesulfonic acid]", "note": "[CH₂O₃S]H* + RuO₄ → [CH₂O₃S]ORuO₂(OH)*, where the inhibitor's group is in square brackets.", "r²SCAN+rVV10": 0.89, "rev-vdW-DF2": 1.0, "optB88-vdW": 0.87, "HSE06-D3(BJ)": 0.89}, {"member": "OctPO₃H₂ [octylphosphonic acid]", "note": "The layer leaves no site for addition of the face's O–H to its oxo ligand. The products of an attack at the inhibitor's own O–H didn't keep their bonds as DFT relaxed them."}, {"member": "Si(nBu)(OH)₃ [butyltrihydroxysilane]", "note": "[C₄H₁₀O₂Si]H* + RuO₄ → [C₄H₁₀O₂Si]ORuO₂(OH)*, where the inhibitor's group is in square brackets.", "r²SCAN+rVV10": 0.7, "rev-vdW-DF2": 0.78, "optB88-vdW": 0.64, "HSE06-D3(BJ)": 0.73}, {"member": "Si(nPr)(OMe)₃ [trimethoxy(propyl)silane]", "note": "[C₅H₁₂O₂Si]H* + RuO₄ → [C₅H₁₂O₂Si]ORuO₂(OH)*, where the inhibitor's group is in square brackets.", "r²SCAN+rVV10": 0.47, "rev-vdW-DF2": 0.55, "optB88-vdW": 0.43, "HSE06-D3(BJ)": 0.41}, {"member": "SiMe₂(nBu)(NMe₂) [butyl(dimethylamino)dimethylsilane]", "note": "[C₆H₁₄Si]H* + RuO₄ → [C₆H₁₄Si]ORuO₂(OH)*, where the inhibitor's group is in square brackets.", "r²SCAN+rVV10": 0.49, "optB88-vdW": 0.41, "HSE06-D3(BJ)": 0.38}, {"member": "SiMe₂(nOct)(NMe₂) [(dimethylamino)dimethyl(octyl)silane]", "note": "[C₁₀H₂₂Si]H* + RuO₄ → [C₁₀H₂₂Si]ORuO₂(OH)*, where the inhibitor's group is in square brackets.", "r²SCAN+rVV10": 0.45, "rev-vdW-DF2": 0.54, "optB88-vdW": 0.41, "HSE06-D3(BJ)": 0.45}, {"member": "SiMe₃(NMe₂) [(dimethylamino)trimethylsilane]", "note": "[C₃H₈Si]H* + RuO₄ → [C₃H₈Si]ORuO₂(OH)*, where the inhibitor's group is in square brackets.", "r²SCAN+rVV10": 0.84, "rev-vdW-DF2": 0.87, "optB88-vdW": 0.79, "HSE06-D3(BJ)": 0.73}, {"member": "benzotriazole", "note": "[C₆H₄N₃]* + RuO₄ → [C₆H₄N₃]O₂RuO₂*, where the inhibitor's group is in square brackets.", "r²SCAN+rVV10": 0.09, "rev-vdW-DF2": 0.12, "optB88-vdW": 0.03, "HSE06-D3(BJ)": 0.0}, {"member": "nPrCOOH [butanoic acid]", "note": "[C₄H₆O₂]H* + RuO₄ → [C₄H₆O₂]ORuO₂(OH)*, where the inhibitor's group is in square brackets.", "r²SCAN+rVV10": 0.56, "rev-vdW-DF2": 0.62, "optB88-vdW": 0.5, "HSE06-D3(BJ)": 0.54}, {"member": "tBuCOOH [pivalic acid]", "note": "[C₅H₈O₂]H* + RuO₄ → [C₅H₈O₂]ORuO₂(OH)*, where the inhibitor's group is in square brackets.", "r²SCAN+rVV10": 0.91, "rev-vdW-DF2": 0.93, "optB88-vdW": 0.87, "HSE06-D3(BJ)": 0.89}, {"member": "triazole [1,2,4-triazole]", "note": "[C₂HN₃]H* + RuO₄ → [C₂HN₃]ORuO₂(OH)*, where the inhibitor's group is in square brackets.", "r²SCAN+rVV10": 0.64, "rev-vdW-DF2": 0.69, "optB88-vdW": 0.59, "HSE06-D3(BJ)": 0.64}]}, {"quantity": "the whole precursor's adsorption energy on the layer with one molecule missing, in eV", "methods_and_checks": ["Plane-wave PAW DFT on slabs in the DFT code. Learned potentials proposed the structures, r²SCAN+rVV10 converged them, and any other method is a single point on those. Energies have no zero-point terms. Each member has the fastest of its searched reactions, by transition-state theory at 250 °C and 10 Pa, so the sort can change along the series. A product can fall back until its by-product leaves, or until a further step uses it up, which is assumed to take a second. An H atom that splits off an arriving molecule on a metal is assumed not to return. The layer is one packing in a small periodic cell, on an ideal slab, and a missing molecule repeats in every cell. A real layer has a range of gaps, and boundaries and dirt, and can spread aside to make room. A co-reactant can also change it, as by hydrolysing a silane's remaining ligands. So these numbers don't say whether a real film grows. No barrier in a layer has been checked against a measurement. Forty cases on layers were searched again, from another seed and with twice the effort. In r²SCAN+rVV10, 76 bound states moved by 0.06 eV on average (5% of the binding), and three were lower by 0.2 to 0.9 eV. 126 reactions' tops moved by 0.15 eV (13% of their mean distance from the gas's level): 12 were lower by 0.2 to 1.3 eV, and 14 higher by 0.2 to 1.0. So the fastest rate at 250 °C moved over a hundredfold on 17 of 75 faces. Both searches share their potentials and their rules for sites, and can miss the same path. These are calculated steps on ideal slabs, and no forecast of whether or where a film grows, even where the methods agree. A rule that we built on such steps called 22 of 50 published cases of selective deposition rightly (44%), where always saying “no selectivity” gets 25."], "members": [{"member": "AcOH [acetic acid]", "r²SCAN+rVV10": -0.55, "rev-vdW-DF2": -0.37, "optB88-vdW": -0.56, "HSE06-D3(BJ)": -0.54}, {"member": "BuPO₃H₂ [butylphosphonic acid]", "r²SCAN+rVV10": -0.65, "rev-vdW-DF2": -0.45, "optB88-vdW": -0.78, "HSE06-D3(BJ)": -0.69}, {"member": "CF₃COOH [trifluoroacetic acid]", "r²SCAN+rVV10": -0.53, "rev-vdW-DF2": -0.38, "optB88-vdW": -0.53, "ωB97M-V": -0.48}, {"member": "HCOOH [formic acid]", "r²SCAN+rVV10": -0.72, "rev-vdW-DF2": -0.49, "optB88-vdW": -0.75, "HSE06-D3(BJ)": -0.71}, {"member": "Hthd [2,2,6,6-tetramethyl-3,5-heptanedione (enol)]", "r²SCAN+rVV10": -0.61, "rev-vdW-DF2": -0.39, "optB88-vdW": -0.65, "HSE06-D3(BJ)": -0.59}, {"member": "MeSO₃H [methanesulfonic acid]", "r²SCAN+rVV10": -0.61, "rev-vdW-DF2": -0.48, "optB88-vdW": -0.67, "HSE06-D3(BJ)": -0.63, "ωB97M-V": -0.58}, {"member": "OctPO₃H₂ [octylphosphonic acid]", "r²SCAN+rVV10": -0.61, "rev-vdW-DF2": -0.48, "optB88-vdW": -0.59, "HSE06-D3(BJ)": -0.58}, {"member": "Si(nBu)(OH)₃ [butyltrihydroxysilane]", "r²SCAN+rVV10": -0.74, "rev-vdW-DF2": -0.52, "optB88-vdW": -0.74, "HSE06-D3(BJ)": -0.67}, {"member": "Si(nPr)(OMe)₃ [trimethoxy(propyl)silane]", "r²SCAN+rVV10": -0.69, "rev-vdW-DF2": -0.55, "optB88-vdW": -0.77, "HSE06-D3(BJ)": -0.69}, {"member": "SiMe₂(nBu)(NMe₂) [butyl(dimethylamino)dimethylsilane]", "r²SCAN+rVV10": -0.55, "rev-vdW-DF2": -0.39, "optB88-vdW": -0.58, "HSE06-D3(BJ)": -0.57}, {"member": "SiMe₂(nOct)(NMe₂) [(dimethylamino)dimethyl(octyl)silane]", "note": "The full layer's own pose binds less well without the missing molecule.", "r²SCAN+rVV10": -0.45, "rev-vdW-DF2": -0.38, "optB88-vdW": -0.57, "HSE06-D3(BJ)": -0.49}, {"member": "SiMe₃(NMe₂) [(dimethylamino)trimethylsilane]", "r²SCAN+rVV10": -0.49, "rev-vdW-DF2": -0.37, "optB88-vdW": -0.57, "HSE06-D3(BJ)": -0.52}, {"member": "benzotriazole", "r²SCAN+rVV10": -0.49, "rev-vdW-DF2": -0.39, "optB88-vdW": -0.57, "HSE06-D3(BJ)": -0.54}, {"member": "nPrCOOH [butanoic acid]", "r²SCAN+rVV10": -0.58, "rev-vdW-DF2": -0.38, "optB88-vdW": -0.58}, {"member": "tBuCOOH [pivalic acid]", "r²SCAN+rVV10": -0.56, "rev-vdW-DF2": -0.46, "optB88-vdW": -0.66, "HSE06-D3(BJ)": -0.6}, {"member": "triazole [1,2,4-triazole]", "r²SCAN+rVV10": -0.54, "rev-vdW-DF2": -0.4, "optB88-vdW": -0.57, "HSE06-D3(BJ)": -0.55}]}, {"quantity": "the energy of the fastest reaction's top on the layer with one molecule missing, from the reactants, in eV", "methods_and_checks": ["Plane-wave PAW DFT on slabs in the DFT code. Learned potentials proposed the structures, r²SCAN+rVV10 converged them, and any other method is a single point on those. Energies have no zero-point terms. Each member has the fastest of its searched reactions, by transition-state theory at 250 °C and 10 Pa, so the sort can change along the series. A product can fall back until its by-product leaves, or until a further step uses it up, which is assumed to take a second. An H atom that splits off an arriving molecule on a metal is assumed not to return. The layer is one packing in a small periodic cell, on an ideal slab, and a missing molecule repeats in every cell. A real layer has a range of gaps, and boundaries and dirt, and can spread aside to make room. A co-reactant can also change it, as by hydrolysing a silane's remaining ligands. So these numbers don't say whether a real film grows. No barrier in a layer has been checked against a measurement. Forty cases on layers were searched again, from another seed and with twice the effort. In r²SCAN+rVV10, 76 bound states moved by 0.06 eV on average (5% of the binding), and three were lower by 0.2 to 0.9 eV. 126 reactions' tops moved by 0.15 eV (13% of their mean distance from the gas's level): 12 were lower by 0.2 to 1.3 eV, and 14 higher by 0.2 to 1.0. So the fastest rate at 250 °C moved over a hundredfold on 17 of 75 faces. Both searches share their potentials and their rules for sites, and can miss the same path. These are calculated steps on ideal slabs, and no forecast of whether or where a film grows, even where the methods agree. A rule that we built on such steps called 22 of 50 published cases of selective deposition rightly (44%), where always saying “no selectivity” gets 25."], "members": [{"member": "AcOH [acetic acid]", "note": "[C₂H₂O₂]H* + RuO₄ → [C₂H₂O₂]ORuO₂(OH)*, where the inhibitor's group is in square brackets.", "r²SCAN+rVV10": 0.74, "rev-vdW-DF2": 0.87, "optB88-vdW": 0.75, "HSE06-D3(BJ)": 0.82}, {"member": "BuPO₃H₂ [butylphosphonic acid]", "note": "[C₄H₉O₃P]H* + RuO₄ → [C₄H₉O₃P]ORuO₂(OH)*, where the inhibitor's group is in square brackets.", "r²SCAN+rVV10": 0.55, "rev-vdW-DF2": 0.63, "optB88-vdW": 0.38, "HSE06-D3(BJ)": 0.47}, {"member": "CF₃COOH [trifluoroacetic acid]", "note": "O–H* + RuO₄ → O–RuO₃(OH)*.", "r²SCAN+rVV10": 0.76, "rev-vdW-DF2": 0.92, "optB88-vdW": 0.72, "HSE06-D3(BJ)": 0.94, "ωB97M-V": 0.99}, {"member": "HCOOH [formic acid]", "note": "[CO₂]H* + RuO₄ → [CO₂]ORuO₂(OH)*, where the inhibitor's group is in square brackets.", "r²SCAN+rVV10": 0.19, "rev-vdW-DF2": 0.28, "optB88-vdW": 0.11, "HSE06-D3(BJ)": 0.16}, {"member": "Hthd [2,2,6,6-tetramethyl-3,5-heptanedione (enol)]", "note": "[C₁₁H₁₉O₂]* + RuO₄ → [C₁₁H₁₉O₂]O₂RuO₂*, where the inhibitor's group is in square brackets. Somewhere on its path other bonds changed too, or an inhibitor was pushed up.", "r²SCAN+rVV10": -0.18, "rev-vdW-DF2": -0.08, "optB88-vdW": -0.21, "HSE06-D3(BJ)": -0.19}, {"member": "MeSO₃H [methanesulfonic acid]", "note": "[CH₂O₃S]H* + RuO₄ → [CH₂O₃S]ORuO₂(OH)*, where the inhibitor's group is in square brackets.", "r²SCAN+rVV10": 0.85, "rev-vdW-DF2": 0.97, "optB88-vdW": 0.85, "HSE06-D3(BJ)": 0.83, "ωB97M-V": 0.92}, {"member": "OctPO₃H₂ [octylphosphonic acid]", "note": "[C₈H₁₇O₃P]H* + RuO₄ → [C₈H₁₇O₃P]ORuO₂(OH)*, where the inhibitor's group is in square brackets.", "r²SCAN+rVV10": 0.73, "rev-vdW-DF2": 0.78, "optB88-vdW": 0.68, "HSE06-D3(BJ)": 0.71}, {"member": "Si(nBu)(OH)₃ [butyltrihydroxysilane]", "note": "[C₄H₁₀O₂Si]H* + RuO₄ → [C₄H₁₀O₂Si]ORuO₂(OH)*, where the inhibitor's group is in square brackets.", "r²SCAN+rVV10": 0.47, "rev-vdW-DF2": 0.6, "optB88-vdW": 0.44, "HSE06-D3(BJ)": 0.42}, {"member": "Si(nPr)(OMe)₃ [trimethoxy(propyl)silane]", "note": "[C₅H₁₂O₂Si]H* + RuO₄ → [C₅H₁₂O₂Si]ORuO₂(OH)*, where the inhibitor's group is in square brackets.", "r²SCAN+rVV10": 0.26, "rev-vdW-DF2": 0.37, "optB88-vdW": 0.23, "HSE06-D3(BJ)": 0.28}, {"member": "SiMe₂(nBu)(NMe₂) [butyl(dimethylamino)dimethylsilane]", "note": "[C₆H₁₄Si]H* + RuO₄ → [C₆H₁₄Si]ORuO₂(OH)*, where the inhibitor's group is in square brackets.", "r²SCAN+rVV10": 0.6, "rev-vdW-DF2": 0.66, "optB88-vdW": 0.56, "HSE06-D3(BJ)": 0.58}, {"member": "SiMe₂(nOct)(NMe₂) [(dimethylamino)dimethyl(octyl)silane]", "note": "[C₁₀H₂₂Si]H* + RuO₄ → [C₁₀H₂₂Si]ORuO₂(OH)*, where the inhibitor's group is in square brackets.", "r²SCAN+rVV10": 0.54, "rev-vdW-DF2": 0.61, "optB88-vdW": 0.49, "HSE06-D3(BJ)": 0.48}, {"member": "SiMe₃(NMe₂) [(dimethylamino)trimethylsilane]", "note": "[C₃H₈Si]H* + RuO₄ → [C₃H₈Si]ORuO₂(OH)*, where the inhibitor's group is in square brackets.", "r²SCAN+rVV10": 0.86, "rev-vdW-DF2": 0.95, "optB88-vdW": 0.84, "HSE06-D3(BJ)": 0.83}, {"member": "benzotriazole", "note": "[C₆H₄N₃]* + RuO₄ → [C₆H₄N₃]O₂RuO₂*, where the inhibitor's group is in square brackets.", "r²SCAN+rVV10": 0.28, "rev-vdW-DF2": 0.27, "optB88-vdW": 0.2, "HSE06-D3(BJ)": 0.18}, {"member": "nPrCOOH [butanoic acid]", "note": "[C₄H₆O₂]H* + RuO₄ → [C₄H₆O₂]ORuO₂(OH)*, where the inhibitor's group is in square brackets.", "r²SCAN+rVV10": 0.63, "rev-vdW-DF2": 0.71, "optB88-vdW": 0.57, "HSE06-D3(BJ)": 0.6}, {"member": "tBuCOOH [pivalic acid]", "note": "[C₅H₈O₂]H* + RuO₄ → [C₅H₈O₂]ORuO₂(OH)*, where the inhibitor's group is in square brackets.", "r²SCAN+rVV10": 0.82, "rev-vdW-DF2": 0.91, "optB88-vdW": 0.76, "HSE06-D3(BJ)": 0.78}, {"member": "triazole [1,2,4-triazole]", "note": "[C₂HN₃]H* + RuO₄ → [C₂HN₃]ORuO₂(OH)*, where the inhibitor's group is in square brackets. Its top is a constrained structure, and no saddle.", "r²SCAN+rVV10": 0.55, "rev-vdW-DF2": 0.62, "optB88-vdW": 0.52, "HSE06-D3(BJ)": 0.34}]}]}